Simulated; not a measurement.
{"material": "Pm-3m LaPd₃(100) on P-3m1 SrZn₂P₂(0001)", "family": "metals on semiconductors and insulators", "design": {"substrate": "SrZn2P2", "film": "LaPd3", "fit": 1}, "method": "One abrupt interface between two stoichiometric slabs in vacuum, at 0 K, with the film strained to the substrate. Indices are on the axes of each space group's standard setting. Each crystal was relaxed beforehand in r²SCAN+rVV10 in VASP. The learned potential PET-MAD ranked its faces and endings, and with D3 chose the arrangement, and but for magnetic metals and some other magnets set the film's thinning and inner displacements and each slab's far face, which DFT holds as they are. r²SCAN+rVV10 in our DFT code (PAW, 480 eV, dipole correction) relaxed up to 6 Å on each side of the interface, and the same atoms of each slab alone, for up to three pairs of endings. The values are those of the pair with the highest work of separation less the cost of its two cuts, which is the potential's less what the bare slabs gain in DFT. Band edges are those of the unstrained bulk crystals in HSE06, plus any spin–orbit shift from r²SCAN in VASP, lined up by the atoms' potentials in each slab's middle, and followed to the interface along any field there.", "check_against_measurements": {"summary": "The barriers were compared with published measurements on 249 pairs, whatever face was measured and with a pair's two barriers related by its measured gap, and were 0.45 eV off for electrons and 0.53 for holes (root mean square), with the largest misses on wide gaps. Their differences between two substrates under one metal beat predicting none, though for electrons only narrowly without the gaps of over 5 eV, but those between two metals on one substrate didn't: they were 0.44 eV off against 0.38, though 70% of those measured at 0.2 eV or more had the right sign. The works were compared with those of 62 pairs, mostly from liquid drops on ceramics or glass and then raised by 28% (the median by which the solid metals' calculated surface energies exceed their liquids' measured surface tensions), and were 0.76 J/m² too high on average, most of all on nitrides, SiC and diamond, and their differences were worse than predicting none (1.04 against 0.54 J/m²). The dipole is unchecked. Where two metals' barriers were calculated to differ by 0.65 eV or more, the measured difference was typically a third of that, so a ranking of metals is the calculation's, and may not hold in real contacts. The 25 electron barriers that were calculated at 0.6 eV or less, with 1.5 eV or more for holes, were 0.5 eV too low on average. About a fifth of the library was added after this comparison: most of its magnets, ordered alloys and semimetals, every crystal of over 24 atoms, and those with Pr, Nd or a noble gas. Eleven electron barriers with those metals, seven of them Cr's, were then 0.77 eV off, or 0.43 without Cr on BN, which was 2.2 eV too low. Three more were stopped unfinished.", "properties": {"electron barrier": {"bar": "missed, with an error in a change of substrate of 0.63 eV, against a bar of 0.40 and 1.31 for predicting no change", "least_change_taken_as_resolved": "0.65 eV"}, "hole barrier": {"bar": "missed, with an error in a change of substrate of 0.80 eV, against a bar of 0.40 and 1.71 for predicting no change", "least_change_taken_as_resolved": "0.8 eV"}}, "failed": {"a barrier's change between two metals on one substrate": "an error of 0.44 eV, against a bar of 0.40 and 0.38 for predicting no change", "work of separation": "an error in a change of 1.04 J/m², against a bar of 0.45 and 0.54 for predicting no change"}}, "known_limit": "Against measurements of liquid metals on crystals with a gap, this method's works of separation did worse than predicting no change. They are those of ideal, clean faces, and can be many times the measured ones, above all on diamond, SiC and nitrides.", "warnings": ["Nothing tests how far the two crystals would react in time, or whether this interface could be grown. Other faces, endings or oxygen contents can give very different values."], "substrate": {"formula": "SrZn2P2", "space_group": "P-3m1", "lattice_lengths_A": [4.068, 4.068, 7.079], "face": "(0001)", "cells_in_the_ending": 1, "outer_planes_before_relaxing": "Zn, P at 0.7 Å, Sr at 2.6 Å", "on_the_relaxed_bare_face": "each element's outermost atom lies at a depth of 0.0 Å for Zn, 0.3 Å for P and 2.4 Å for Sr", "hse06_gap_eV": 1.45, "r2scan_rvv10_gap_without_spin_orbit_coupling_eV": 1.05, "spin_orbit_coupling_included": true, "bare_ionisation_energy_eV": 5.01, "bare_electron_affinity_eV": 3.57}, "film": {"formula": "LaPd3", "space_group": "Pm-3m", "lattice_lengths_A": [4.184, 4.184, 4.184], "face": "(100)", "cells_in_the_ending": 1, "outer_planes_before_relaxing": "Pd₂, LaPd at 2.1 Å", "on_the_relaxed_bare_face": "each element's outermost atom lies at a depth of 0.0 Å for Pd and 2.0 Å for La", "note": "The lattice lengths are the unstrained crystal's, and the bare levels the strained film's.", "bare_work_function_eV": 4.83}, "fit": "5 cells of LaPd₃(100) on 6 of SrZn₂P₂(0001), with [010] along [11-20], in 86.0 Å² and 180 atoms; the film is strained by +1.1% and −2.8% in the plane and +1.0% along its normal", "values": {"electron_barrier_eV": 0.95, "hole_barrier_eV": 0.49, "work_of_separation_J_per_m2": 2.12, "shortest_distance_across_A": 2.39, "interface_dipole_eV": 0.31}, "standard_errors": {}, "definitions": {"electron_barrier_eV": "The substrate's conduction edge less the Fermi level.", "hole_barrier_eV": "The Fermi level less the substrate's valence edge.", "work_of_separation_J_per_m2": "The energy to part the interface into two relaxed slabs, with the film still strained.", "shortest_distance_across_A": "The shortest distance between an atom of the substrate and one of the film.", "interface_dipole_eV": "How far joining raises the film's levels against the substrate's, from where a common vacuum level puts them."}, "search": ["the learned potential PET-MAD, with D3's dispersion, relaxed 32 placings of 2 pairs of endings, and has a work of separation of 2.13 J/m² for this one", "SrZn₂P₂ ends, before relaxing and in one cell of its face, in Zn, P at 0.7 Å, Sr at 2.6 Å", "LaPd₃ ends, before relaxing and in one cell of its face, in Pd₂, LaPd at 2.1 Å"], "other_endings": ["in the same DFT with LaPd₃ ending in LaPd, Pd₂ at 2.1 Å, which ranks 0.57 J/m² behind: electron barrier 0.51 eV, hole barrier 0.94 eV, dipole −1.02 eV and work of separation 1.57 J/m², with a bare work function of 3.05 eV for LaPd₃ and Pd–Zn nearest across (its joined cell's furthest atom, of Zn, moved 1.90 Å; less sure, for a rearranged joined cell)"], "bonding": "shortest distance across 2.39 Å (Pd–P, the film's atom first); contacts within 1.17 times their covalent radii and 0.7 Å of both atoms' shortest: Pd–P 9.3 per nm² at 2.39–2.76 Å, Pd–Zn 19.8 per nm² at 2.45–3.03 Å", "structure": {"cell_A": [[4.068, 0.0, 0.0], [0.0, 21.138, 0.0], [0.0, 0.0, 51.84]], "symbols": "Zn P Sr P Zn Zn P Sr P Zn Zn P Sr P Zn Zn P Sr P Zn Zn P Sr P Zn Zn P Sr P Zn Zn P Sr P Zn Zn P Sr P Zn Zn P Sr P Zn Zn P Sr P Zn Zn P Sr P Zn Zn P Sr P Zn Zn P Sr P Zn Zn P Sr P Zn Zn P Sr P Zn Zn P Sr P Zn Zn P Sr P Zn Zn P Sr P Zn Zn P Sr P Zn Zn P Sr P Zn Zn P Sr P Zn Zn P Sr P Zn Zn P Sr P Zn Zn P Sr P Zn La Pd Pd Pd La Pd Pd Pd La Pd Pd Pd La Pd Pd Pd La Pd Pd Pd La Pd Pd Pd La Pd Pd Pd La Pd Pd Pd La Pd Pd Pd La Pd Pd Pd La Pd Pd Pd La Pd Pd Pd La Pd Pd Pd La Pd Pd Pd La Pd Pd Pd", "substrate_atoms": 120, "positions_from_the_learned_potential_A": [[2.03, 1.18, 6.62], [4.06, 2.35, 6.96], [4.07, 0.0, 9.03], [2.03, 1.17, 10.97], [-0.0, 2.35, 11.63], [2.03, 1.17, 13.47], [-0.0, 2.35, 14.14], [0.0, 0.0, 16.09], [2.03, 1.17, 18.04], [-0.0, 2.35, 18.71], [2.03, 1.17, 20.55], [-0.0, 2.35, 21.22], [0.0, 0.0, 23.17], [2.03, 1.17, 25.12], [-0.0, 2.35, 25.79], [2.03, 1.17, 27.63], [4.06, 2.35, 28.31], [0.02, 21.13, 30.23], [2.14, 1.11, 32.35], [0.17, 2.32, 32.57], [4.07, 4.7, 6.62], [2.03, 5.87, 6.96], [2.03, 3.52, 9.03], [4.07, 4.7, 10.97], [2.03, 5.87, 11.63], [-0.0, 4.7, 13.47], [2.03, 5.87, 14.14], [2.03, 3.52, 16.09], [-0.0, 4.7, 18.04], [2.03, 5.87, 18.71], [-0.0, 4.7, 20.55], [2.03, 5.87, 21.22], [2.03, 3.52, 23.17], [-0.0, 4.7, 25.12], [2.03, 5.87, 25.79], [-0.0, 4.7, 27.63], [2.03, 5.86, 28.29], [2.02, 3.54, 30.27], [3.95, 4.72, 32.32], [1.83, 5.97, 32.82], [2.03, 8.22, 6.62], [4.06, 9.4, 6.96], [4.07, 7.05, 9.03], [2.03, 8.22, 10.97], [-0.0, 9.39, 11.63], [2.03, 8.22, 13.47], [-0.0, 9.39, 14.14], [-0.0, 7.05, 16.09], [2.03, 8.22, 18.04], [-0.0, 9.39, 18.71], [2.03, 8.22, 20.55], [-0.0, 9.39, 21.22], [-0.0, 7.05, 23.17], [2.03, 8.22, 25.12], [-0.0, 9.39, 25.79], [2.03, 8.22, 27.63], [0.01, 9.4, 28.3], [4.04, 7.03, 30.22], [2.0, 8.24, 32.09], [4.03, 9.32, 32.77], [4.07, 11.74, 6.62], [2.03, 12.92, 6.96], [2.03, 10.57, 9.03], [4.07, 11.74, 10.97], [2.03, 12.92, 11.63], [-0.0, 11.74, 13.47], [2.03, 12.92, 14.14], [2.03, 10.57, 16.09], [-0.0, 11.74, 18.04], [2.03, 12.92, 18.71], [-0.0, 11.74, 20.55], [2.03, 12.92, 21.22], [2.03, 10.57, 23.17], [-0.0, 11.74, 25.12], [2.03, 12.92, 25.79], [-0.0, 11.74, 27.63], [2.04, 12.92, 28.3], [2.08, 10.59, 30.25], [0.15, 11.72, 32.39], [2.29, 12.96, 32.64], [2.03, 15.27, 6.62], [4.06, 16.44, 6.96], [4.07, 14.09, 9.03], [2.03, 15.27, 10.97], [-0.0, 16.44, 11.63], [2.03, 15.27, 13.47], [-0.0, 16.44, 14.14], [-0.0, 14.09, 16.09], [2.03, 15.27, 18.04], [-0.0, 16.44, 18.71], [2.03, 15.27, 20.55], [-0.0, 16.44, 21.22], [-0.0, 14.09, 23.17], [2.03, 15.27, 25.12], [-0.0, 16.44, 25.79], [2.03, 15.27, 27.63], [4.05, 16.43, 28.29], [0.03, 14.08, 30.22], [2.01, 15.28, 32.19], [4.01, 16.43, 32.6], [4.07, 18.79, 6.62], [2.03, 19.96, 6.96], [2.03, 17.62, 9.03], [4.07, 18.79, 10.97], [2.03, 19.96, 11.63], [4.07, 18.79, 13.47], [2.03, 19.96, 14.14], [2.03, 17.62, 16.09], [4.07, 18.79, 18.04], [2.03, 19.96, 18.71], [4.07, 18.79, 20.55], [2.03, 19.96, 21.22], [2.03, 17.62, 23.17], [4.07, 18.79, 25.12], [2.03, 19.96, 25.79], [4.07, 18.79, 27.63], [2.04, 19.97, 28.29], [1.98, 17.6, 30.18], [3.96, 18.74, 32.15], [1.88, 19.83, 32.65], [3.21, 4.37, 45.22], [1.17, 2.25, 44.83], [3.21, 2.25, 42.97], [1.17, 4.37, 43.0], [3.21, 4.37, 40.84], [1.17, 2.25, 40.85], [3.18, 2.27, 38.77], [1.17, 4.39, 38.75], [3.21, 4.39, 36.58], [1.12, 2.27, 36.75], [3.07, 2.07, 34.7], [1.07, 3.95, 34.4], [3.21, 0.14, 45.22], [1.17, 19.16, 44.83], [3.21, 19.16, 42.97], [1.17, 0.14, 43.0], [3.21, 0.14, 40.84], [1.17, 19.17, 40.85], [3.23, 19.14, 38.76], [1.17, 0.13, 38.77], [3.19, 0.11, 36.67], [1.22, 19.17, 36.68], [3.43, 19.12, 34.52], [1.17, 0.15, 34.55], [3.21, 17.05, 45.22], [1.17, 14.93, 44.83], [3.21, 14.94, 42.97], [1.17, 17.05, 43.0], [3.21, 17.05, 40.84], [1.17, 14.94, 40.85], [3.18, 14.93, 38.75], [1.18, 17.04, 38.73], [3.24, 17.02, 36.61], [1.08, 14.91, 36.64], [2.94, 14.91, 34.43], [1.32, 17.17, 34.56], [3.21, 12.82, 45.22], [1.17, 10.71, 44.83], [3.21, 10.71, 42.97], [1.17, 12.82, 43.0], [3.21, 12.82, 40.84], [1.17, 10.71, 40.85], [3.2, 10.7, 38.74], [1.13, 12.81, 38.75], [3.07, 12.81, 36.67], [1.15, 10.68, 36.66], [2.91, 10.85, 34.46], [0.81, 12.84, 34.61], [3.21, 8.6, 45.22], [1.17, 6.48, 44.83], [3.21, 6.48, 42.97], [1.17, 8.59, 43.0], [3.21, 8.6, 40.84], [1.17, 6.48, 40.85], [3.25, 6.5, 38.75], [1.21, 8.61, 38.74], [3.33, 8.61, 36.56], [1.27, 6.52, 36.74], [3.66, 6.26, 34.49], [1.59, 8.21, 34.45]], "relaxed_positions_A": [[2.03, 1.18, 6.62], [4.06, 2.35, 6.96], [4.07, 0.0, 9.03], [2.03, 1.17, 10.97], [0.0, 2.35, 11.63], [2.03, 1.17, 13.47], [0.0, 2.35, 14.14], [0.0, 0.0, 16.09], [2.03, 1.17, 18.04], [0.0, 2.35, 18.71], [2.03, 1.17, 20.55], [0.0, 2.35, 21.22], [0.0, 0.0, 23.17], [2.03, 1.17, 25.12], [0.0, 2.35, 25.79], [2.03, 1.17, 27.63], [4.07, 2.35, 28.3], [-0.0, 21.12, 30.25], [2.09, 1.1, 32.31], [0.12, 2.31, 32.6], [4.07, 4.7, 6.62], [2.03, 5.87, 6.96], [2.03, 3.52, 9.03], [4.07, 4.7, 10.97], [2.03, 5.87, 11.63], [0.0, 4.7, 13.47], [2.03, 5.87, 14.14], [2.03, 3.52, 16.09], [0.0, 4.7, 18.04], [2.03, 5.87, 18.71], [0.0, 4.7, 20.55], [2.03, 5.87, 21.22], [2.03, 3.52, 23.17], [0.0, 4.7, 25.12], [2.03, 5.87, 25.79], [0.0, 4.7, 27.63], [2.03, 5.87, 28.29], [2.03, 3.53, 30.28], [3.99, 4.71, 32.28], [1.88, 5.92, 32.83], [2.03, 8.22, 6.62], [4.06, 9.4, 6.96], [4.07, 7.05, 9.03], [2.03, 8.22, 10.97], [0.0, 9.39, 11.63], [2.03, 8.22, 13.47], [0.0, 9.39, 14.14], [0.0, 7.05, 16.09], [2.03, 8.22, 18.04], [0.0, 9.39, 18.71], [2.03, 8.22, 20.55], [0.0, 9.39, 21.22], [0.0, 7.05, 23.17], [2.03, 8.22, 25.12], [0.0, 9.39, 25.79], [2.03, 8.22, 27.63], [0.01, 9.4, 28.3], [4.05, 7.02, 30.23], [2.04, 8.23, 32.1], [4.06, 9.31, 32.8], [4.07, 11.74, 6.62], [2.03, 12.92, 6.96], [2.03, 10.57, 9.03], [4.07, 11.74, 10.97], [2.03, 12.92, 11.63], [0.0, 11.74, 13.47], [2.03, 12.92, 14.14], [2.03, 10.57, 16.09], [0.0, 11.74, 18.04], [2.03, 12.92, 18.71], [0.0, 11.74, 20.55], [2.03, 12.92, 21.22], [2.03, 10.57, 23.17], [0.0, 11.74, 25.12], [2.03, 12.92, 25.79], [0.0, 11.74, 27.63], [2.04, 12.92, 28.31], [2.08, 10.58, 30.25], [0.13, 11.71, 32.4], [2.26, 12.95, 32.66], [2.03, 15.27, 6.62], [4.06, 16.44, 6.96], [4.07, 14.09, 9.03], [2.03, 15.27, 10.97], [0.0, 16.44, 11.63], [2.03, 15.27, 13.47], [0.0, 16.44, 14.14], [0.0, 14.09, 16.09], [2.03, 15.27, 18.04], [0.0, 16.44, 18.71], [2.03, 15.27, 20.55], [0.0, 16.44, 21.22], [0.0, 14.09, 23.17], [2.03, 15.27, 25.12], [0.0, 16.44, 25.79], [2.03, 15.27, 27.63], [4.05, 16.43, 28.29], [0.01, 14.09, 30.25], [1.94, 15.3, 32.29], [3.93, 16.47, 32.68], [4.07, 18.79, 6.62], [2.03, 19.96, 6.96], [2.03, 17.62, 9.03], [4.07, 18.79, 10.97], [2.03, 19.96, 11.63], [4.07, 18.79, 13.47], [2.03, 19.96, 14.14], [2.03, 17.62, 16.09], [4.07, 18.79, 18.04], [2.03, 19.96, 18.71], [4.07, 18.79, 20.55], [2.03, 19.96, 21.22], [2.03, 17.62, 23.17], [4.07, 18.79, 25.12], [2.03, 19.96, 25.79], [4.07, 18.79, 27.63], [2.03, 19.96, 28.28], [1.96, 17.61, 30.19], [3.93, 18.74, 32.13], [1.85, 19.8, 32.75], [3.22, 4.38, 45.22], [1.19, 2.26, 44.83], [3.22, 2.26, 42.97], [1.19, 4.37, 43.0], [3.22, 4.37, 40.84], [1.19, 2.26, 40.85], [3.2, 2.27, 38.78], [1.18, 4.4, 38.76], [3.2, 4.43, 36.6], [1.13, 2.29, 36.79], [3.11, 2.17, 34.79], [1.06, 3.98, 34.39], [3.22, 0.15, 45.22], [1.19, 19.17, 44.83], [3.22, 19.17, 42.97], [1.19, 0.14, 43.0], [3.22, 0.15, 40.84], [1.19, 19.17, 40.85], [3.24, 19.14, 38.76], [1.19, 0.13, 38.77], [3.22, 0.12, 36.66], [1.27, 19.17, 36.67], [3.53, 19.17, 34.51], [1.2, 0.29, 34.51], [3.22, 17.06, 45.22], [1.19, 14.94, 44.83], [3.22, 14.94, 42.97], [1.19, 17.06, 43.0], [3.22, 17.06, 40.84], [1.19, 14.94, 40.85], [3.2, 14.95, 38.74], [1.2, 17.04, 38.71], [3.29, 17.04, 36.56], [1.1, 14.9, 36.64], [2.95, 14.87, 34.46], [1.46, 17.26, 34.44], [3.22, 12.83, 45.22], [1.19, 10.71, 44.83], [3.22, 10.72, 42.97], [1.19, 12.83, 43.0], [3.22, 12.83, 40.84], [1.19, 10.72, 40.85], [3.21, 10.71, 38.76], [1.14, 12.83, 38.77], [3.09, 12.8, 36.69], [1.17, 10.71, 36.69], [2.84, 10.82, 34.42], [0.8, 12.81, 34.63], [3.22, 8.6, 45.22], [1.19, 6.48, 44.83], [3.22, 6.49, 42.97], [1.19, 8.6, 43.0], [3.22, 8.6, 40.84], [1.19, 6.49, 40.85], [3.26, 6.52, 38.77], [1.22, 8.63, 38.74], [3.35, 8.64, 36.55], [1.27, 6.56, 36.78], [3.67, 6.29, 34.53], [1.6, 8.16, 34.45]], "largest_force_eV_per_A": 0.049}, "run_times": ["structure search with the learned potential PET-MAD and D3 (180 atoms): 278 s on 16 vCPUs (AMD EPYC).", "r²SCAN+rVV10 potentials and edges of a bulk crystal in our DFT code (5 atoms): 5 s on 16 vCPUs (AMD EPYC).", "HSE06 band edges of a bulk crystal in our DFT code (5 atoms): 10 s on 16 vCPUs (Intel Xeon).", "r²SCAN+rVV10 relaxation of a slab in our DFT code, 5 runs (60 to 180 atoms): 136 to 2,566 s each on 16 vCPUs (Intel Xeon).", "r²SCAN+rVV10 single point of a slab in our DFT code, 2 runs (180 atoms): 761 to 822 s each on 60 vCPUs (Intel Xeon).", "r²SCAN+rVV10 single point of a slab in our DFT code, 3 runs (60 to 120 atoms): 122 to 383 s each on 16 vCPUs (Intel Xeon)."]}